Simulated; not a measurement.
{"series": "added HCl, on bare rutile GeO₂(110)", "what_changes": "the coverage", "about": "These values are gathered from the members' own records, and the series may have further members that aren't given here. A pair of members is compared in the methods that have both. The methods disagree on it if two put it in opposite orders, each by more than any stated margin, and it's otherwise too close to tell if one is within that margin. Signs are counted likewise. A percentage is null where the mean size is within the margin. Agreement between methods doesn't show that they're right.", "quantities": [{"quantity": "the mean energy of HCl(g) → HCl(surface, split or whole), in eV", "methods_and_checks": ["r²SCAN+rVV10, on the lowest structures that a search on learned potentials and DFT's relaxations found. A mean or a change counts from the starting surface. RPBE, rev-vdW-DF2 and HSE06 are single points on the r²SCAN+rVV10 structures and lattice, and of those only rev-vdW-DF2 has dispersion. The cell keeps the untreated lattice, so a modified layer can be strained. Energies have no zero-point, thermal or spin–orbit terms, and none is a barrier. These values haven't been checked against measurements."], "members": [{"member": "0.9 per nm², or 1/6 for each (1×1) cell of the unreconstructed face", "note": "The added atoms lie on the surface, and break none of its back bonds. Still whole: 0 of the 1 HCl.", "r²SCAN+rVV10": -1.84, "RPBE": -0.93, "rev-vdW-DF2": -1.58, "HSE06": -1.5}, {"member": "1.9 per nm², or 1/3 for each (1×1) cell of the unreconstructed face", "note": "The added atoms lie on the surface, and break none of its back bonds. Still whole: 0 of the 2 HCl.", "r²SCAN+rVV10": -1.84, "RPBE": -0.92, "rev-vdW-DF2": -1.57, "HSE06": -1.51}, {"member": "2.8 per nm², or 1/2 for each (1×1) cell of the unreconstructed face", "note": "The added atoms lie on the surface, and break none of its back bonds. Still whole: 0 of the 3 HCl.", "r²SCAN+rVV10": -1.8, "RPBE": -0.89, "rev-vdW-DF2": -1.54, "HSE06": -1.46}, {"member": "3.7 per nm², or 2/3 for each (1×1) cell of the unreconstructed face", "note": "The added atoms lie on the surface, and break none of its back bonds. Still whole: 0 of the 4 HCl.", "r²SCAN+rVV10": -1.62, "RPBE": -0.68, "rev-vdW-DF2": -1.37, "HSE06": -1.27}, {"member": "5.6 per nm², or 1 for each (1×1) cell of the unreconstructed face", "note": "The added atoms lie on the surface, and break none of its back bonds. Still whole: 1 of the 6 HCl.", "r²SCAN+rVV10": -1.25, "RPBE": -0.38, "rev-vdW-DF2": -1.04, "HSE06": -0.91}, {"member": "8.4 per nm², or 3/2 for each (1×1) cell of the unreconstructed face", "note": "The added atoms lie on the surface, and break none of its back bonds. Still whole: 3 of the 9 HCl.", "r²SCAN+rVV10": -0.96, "RPBE": -0.21, "rev-vdW-DF2": -0.8, "HSE06": -0.65}], "agreement": {"margin": 0.03, "all methods": {"on_each_member's_sign": {"agree": 6, "disagree": 0}, "on_each_pair's_order": {"agree": 13, "disagree": 0, "too_close_to_tell": 2}}, "RPBE against r²SCAN+rVV10": {"on_each_member's_sign": {"agree": 6, "disagree": 0}, "on_each_pair's_order": {"agree": 13, "disagree": 0, "too_close_to_tell": 2}, "mean_difference": 0.883, "mean_absolute_difference_as_percent_of_the_mean_size": 56.9, "mean_absolute_difference_in_changes_between_members_as_percent_of_their_mean_size": 17.3}, "rev-vdW-DF2 against r²SCAN+rVV10": {"on_each_member's_sign": {"agree": 6, "disagree": 0}, "on_each_pair's_order": {"agree": 13, "disagree": 0, "too_close_to_tell": 2}, "mean_difference": 0.235, "mean_absolute_difference_as_percent_of_the_mean_size": 15.1, "mean_absolute_difference_in_changes_between_members_as_percent_of_their_mean_size": 11.2}, "HSE06 against r²SCAN+rVV10": {"on_each_member's_sign": {"agree": 6, "disagree": 0}, "on_each_pair's_order": {"agree": 14, "disagree": 0, "too_close_to_tell": 1}, "mean_difference": 0.335, "mean_absolute_difference_as_percent_of_the_mean_size": 21.6, "mean_absolute_difference_in_changes_between_members_as_percent_of_their_mean_size": 3.6}}}, {"quantity": "the rise of the vacuum level over the slab's inside, in eV", "methods_and_checks": ["r²SCAN+rVV10, on the lowest structures that a search on learned potentials and DFT's relaxations found. A mean or a change counts from the starting surface. RPBE, rev-vdW-DF2 and HSE06 are single points on the r²SCAN+rVV10 structures and lattice, and of those only rev-vdW-DF2 has dispersion. The cell keeps the untreated lattice, so a modified layer can be strained. Energies have no zero-point, thermal or spin–orbit terms, and none is a barrier. These values haven't been checked against measurements."], "members": [{"member": "0.9 per nm², or 1/6 for each (1×1) cell of the unreconstructed face", "r²SCAN+rVV10": -0.12, "RPBE": -0.09, "rev-vdW-DF2": -0.12, "HSE06": -0.13}, {"member": "1.9 per nm², or 1/3 for each (1×1) cell of the unreconstructed face", "r²SCAN+rVV10": -0.2, "RPBE": -0.15, "rev-vdW-DF2": -0.2, "HSE06": -0.21}, {"member": "2.8 per nm², or 1/2 for each (1×1) cell of the unreconstructed face", "r²SCAN+rVV10": -0.25, "RPBE": -0.17, "rev-vdW-DF2": -0.26, "HSE06": -0.26}, {"member": "3.7 per nm², or 2/3 for each (1×1) cell of the unreconstructed face", "r²SCAN+rVV10": -0.26, "RPBE": -0.17, "rev-vdW-DF2": -0.26, "HSE06": -0.27}, {"member": "5.6 per nm², or 1 for each (1×1) cell of the unreconstructed face", "r²SCAN+rVV10": 0.05, "RPBE": 0.14, "rev-vdW-DF2": 0.03, "HSE06": 0.04}, {"member": "8.4 per nm², or 3/2 for each (1×1) cell of the unreconstructed face", "r²SCAN+rVV10": 0.35, "RPBE": 0.45, "rev-vdW-DF2": 0.3, "HSE06": 0.36}], "agreement": {"margin": 0.03, "all methods": {"on_each_member's_sign": {"agree": 5, "disagree": 0, "too_close_to_tell": 1}, "on_each_pair's_order": {"agree": 12, "disagree": 0, "too_close_to_tell": 3}}, "RPBE against r²SCAN+rVV10": {"on_each_member's_sign": {"agree": 6, "disagree": 0}, "on_each_pair's_order": {"agree": 12, "disagree": 0, "too_close_to_tell": 3}, "mean_difference": 0.0733, "mean_absolute_difference_as_percent_of_the_mean_size": 35.8, "mean_absolute_difference_in_changes_between_members_as_percent_of_their_mean_size": 11.9}, "rev-vdW-DF2 against r²SCAN+rVV10": {"on_each_member's_sign": {"agree": 5, "disagree": 0, "too_close_to_tell": 1}, "on_each_pair's_order": {"agree": 14, "disagree": 0, "too_close_to_tell": 1}, "mean_difference": -0.0133, "mean_absolute_difference_as_percent_of_the_mean_size": 6.5, "mean_absolute_difference_in_changes_between_members_as_percent_of_their_mean_size": 7.9}, "HSE06 against r²SCAN+rVV10": {"on_each_member's_sign": {"agree": 6, "disagree": 0}, "on_each_pair's_order": {"agree": 14, "disagree": 0, "too_close_to_tell": 1}, "mean_difference": -0.00667, "mean_absolute_difference_as_percent_of_the_mean_size": 4.9, "mean_absolute_difference_in_changes_between_members_as_percent_of_their_mean_size": 2.5}}}, {"quantity": "the energy to take off H₂O(g), in eV", "methods_and_checks": ["r²SCAN+rVV10. Each value is one local removal from the lowest structure that a search found, with ligands from within 5 Å. What stays behind was only relaxed, so a value is an upper bound, and can jump by several eV between members with the atom that was within reach and how well its hole heals. All the methods share those structures, so their agreement doesn't make such a jump a trend in etching. None has been checked against a measurement. RPBE, rev-vdW-DF2 and HSE06 are single points on the r²SCAN+rVV10 structures and lattice, and of those only rev-vdW-DF2 has dispersion. The cell keeps the untreated lattice, so a modified layer can be strained. Energies have no zero-point, thermal or spin–orbit terms, and none is a barrier."], "members": [{"member": "1.9 per nm², or 1/3 for each (1×1) cell of the unreconstructed face", "note": "Bonds cut: 3 Ge–O and 2 O–H. It had none of its 2 ligands, and took 2 from other atoms. With the rest in its lowest known form it would be 2.42 eV in r²SCAN+rVV10.", "r²SCAN+rVV10": 4.41, "RPBE": 2.83, "rev-vdW-DF2": 3.91, "HSE06": 3.86}, {"member": "2.8 per nm², or 1/2 for each (1×1) cell of the unreconstructed face", "note": "Bonds cut: 2 Ge–O and 2 O–H. It had none of its 2 ligands, and took 2 from other atoms.", "r²SCAN+rVV10": 3.52, "RPBE": 1.98, "rev-vdW-DF2": 2.98, "HSE06": 3.03}, {"member": "3.7 per nm², or 2/3 for each (1×1) cell of the unreconstructed face", "note": "Bonds cut: 2 Ge–O and 1 O–H. It had 1 of its 2 ligands, and took 1 from other atoms.", "r²SCAN+rVV10": 3.49, "RPBE": 2.19, "rev-vdW-DF2": 3.05, "HSE06": 3.03}, {"member": "5.6 per nm², or 1 for each (1×1) cell of the unreconstructed face", "note": "Bonds cut: 2 Ge–O, 1 O–H and 1 Cl–H. It had none of its 2 ligands, and took 2 from other atoms.", "r²SCAN+rVV10": 1.01, "RPBE": 0.63, "rev-vdW-DF2": 0.88, "HSE06": 0.84}, {"member": "8.4 per nm², or 3/2 for each (1×1) cell of the unreconstructed face", "note": "Bonds cut: 2 Ge–O and 1 Cl–H. It had 1 of its 2 ligands, and took 1 from other atoms.", "r²SCAN+rVV10": 1.14, "RPBE": 0.81, "rev-vdW-DF2": 1.02, "HSE06": 0.94}], "agreement": {"margin": 0.03, "all methods": {"on_each_member's_sign": {"agree": 5, "disagree": 0}, "on_each_pair's_order": {"agree": 9, "disagree": 0, "too_close_to_tell": 1}}, "RPBE against r²SCAN+rVV10": {"on_each_member's_sign": {"agree": 5, "disagree": 0}, "on_each_pair's_order": {"agree": 9, "disagree": 0, "too_close_to_tell": 1}, "mean_difference": -1.03, "mean_absolute_difference_as_percent_of_the_mean_size": 37.8, "mean_absolute_difference_in_changes_between_members_as_percent_of_their_mean_size": 39.9}, "rev-vdW-DF2 against r²SCAN+rVV10": {"on_each_member's_sign": {"agree": 5, "disagree": 0}, "on_each_pair's_order": {"agree": 9, "disagree": 0, "too_close_to_tell": 1}, "mean_difference": -0.346, "mean_absolute_difference_as_percent_of_the_mean_size": 12.7, "mean_absolute_difference_in_changes_between_members_as_percent_of_their_mean_size": 13.2}, "HSE06 against r²SCAN+rVV10": {"on_each_member's_sign": {"agree": 5, "disagree": 0}, "on_each_pair's_order": {"agree": 9, "disagree": 0, "too_close_to_tell": 1}, "mean_difference": -0.374, "mean_absolute_difference_as_percent_of_the_mean_size": 13.8, "mean_absolute_difference_in_changes_between_members_as_percent_of_their_mean_size": 11.4}}}, {"quantity": "the energy to take off GeCl₄(g), in eV", "methods_and_checks": ["r²SCAN+rVV10. Each value is one local removal from the lowest structure that a search found, with ligands from within 5 Å. What stays behind was only relaxed, so a value is an upper bound, and can jump by several eV between members with the atom that was within reach and how well its hole heals. All the methods share those structures, so their agreement doesn't make such a jump a trend in etching. None has been checked against a measurement. RPBE, rev-vdW-DF2 and HSE06 are single points on the r²SCAN+rVV10 structures and lattice, and of those only rev-vdW-DF2 has dispersion. The cell keeps the untreated lattice, so a modified layer can be strained. Energies have no zero-point, thermal or spin–orbit terms, and none is a barrier."], "members": [{"member": "3.7 per nm², or 2/3 for each (1×1) cell of the unreconstructed face", "note": "Bonds cut: 6 Ge–O and 4 Ge–Cl. It had none of its 4 ligands, and took 4 from other atoms.", "r²SCAN+rVV10": 5.13, "RPBE": 1.32, "rev-vdW-DF2": 4.16, "HSE06": 3.59}, {"member": "5.6 per nm², or 1 for each (1×1) cell of the unreconstructed face", "note": "Bonds cut: 6 Ge–O, 3 Ge–Cl and 1 Cl–H. It had none of its 4 ligands, and took 4 from other atoms.", "r²SCAN+rVV10": 2.42, "RPBE": -1.0, "rev-vdW-DF2": 1.75, "HSE06": 0.97}, {"member": "8.4 per nm², or 3/2 for each (1×1) cell of the unreconstructed face", "note": "Bonds cut: 6 Ge–O, 2 Ge–Cl and 1 Cl–H. It had none of its 4 ligands, and took 4 from other atoms.", "r²SCAN+rVV10": 1.25, "RPBE": -2.1, "rev-vdW-DF2": 0.62, "HSE06": -0.21}], "agreement": {"margin": 0.03, "all methods": {"on_each_member's_sign": {"agree": 1, "disagree": 2}, "on_each_pair's_order": {"agree": 3, "disagree": 0}}, "RPBE against r²SCAN+rVV10": {"on_each_member's_sign": {"agree": 1, "disagree": 2}, "on_each_pair's_order": {"agree": 3, "disagree": 0}, "mean_difference": -3.53, "mean_absolute_difference_as_percent_of_the_mean_size": 120.2, "mean_absolute_difference_in_changes_between_members_as_percent_of_their_mean_size": 11.9}, "rev-vdW-DF2 against r²SCAN+rVV10": {"on_each_member's_sign": {"agree": 3, "disagree": 0}, "on_each_pair's_order": {"agree": 3, "disagree": 0}, "mean_difference": -0.757, "mean_absolute_difference_as_percent_of_the_mean_size": 25.8, "mean_absolute_difference_in_changes_between_members_as_percent_of_their_mean_size": 8.8}, "HSE06 against r²SCAN+rVV10": {"on_each_member's_sign": {"agree": 2, "disagree": 1}, "on_each_pair's_order": {"agree": 3, "disagree": 0}, "mean_difference": -1.48, "mean_absolute_difference_as_percent_of_the_mean_size": 50.6, "mean_absolute_difference_in_changes_between_members_as_percent_of_their_mean_size": 2.3}}}]}